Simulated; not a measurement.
{"material": "Pm-3m RuAl(100) on Fm-3m GeTe(100)", "family": "metals on semiconductors and insulators", "design": {"substrate": "GeTe Fm-3m", "film": "RuAl", "fit": 1}, "method": "One abrupt interface between two stoichiometric slabs in vacuum, at 0 K, with the film strained to the substrate. Indices are on the axes of each space group's standard setting. Each crystal was relaxed beforehand in r²SCAN+rVV10 in VASP. The learned potential PET-MAD ranked its faces and endings, and with D3 chose the arrangement, and but for magnetic metals and some other magnets set the film's thinning and inner displacements and each slab's far face, which DFT holds as they are. r²SCAN+rVV10 in our DFT code (PAW, 480 eV, dipole correction) relaxed up to 6 Å on each side of the interface, and the same atoms of each slab alone, for up to three pairs of endings. The values are those of the pair with the highest work of separation less the cost of its two cuts, which is the potential's less what the bare slabs gain in DFT. Band edges are those of the unstrained bulk crystals in HSE06, plus any spin–orbit shift from r²SCAN in VASP, lined up by the atoms' potentials in each slab's middle, and followed to the interface along any field there.", "check_against_measurements": {"summary": "The barriers were compared with published measurements on 249 pairs, whatever face was measured and with a pair's two barriers related by its measured gap, and were 0.45 eV off for electrons and 0.53 for holes (root mean square), with the largest misses on wide gaps. Their differences between two substrates under one metal beat predicting none, though for electrons only narrowly without the gaps of over 5 eV, but those between two metals on one substrate didn't: they were 0.44 eV off against 0.38, though 70% of those measured at 0.2 eV or more had the right sign. The works were compared with those of 62 pairs, mostly from liquid drops on ceramics or glass and then raised by 28% (the median by which the solid metals' calculated surface energies exceed their liquids' measured surface tensions), and were 0.76 J/m² too high on average, most of all on nitrides, SiC and diamond, and their differences were worse than predicting none (1.04 against 0.54 J/m²). The dipole is unchecked. Where two metals' barriers were calculated to differ by 0.65 eV or more, the measured difference was typically a third of that, so a ranking of metals is the calculation's, and may not hold in real contacts. The 25 electron barriers that were calculated at 0.6 eV or less, with 1.5 eV or more for holes, were 0.5 eV too low on average. About a fifth of the library was added after this comparison: most of its magnets, ordered alloys and semimetals, every crystal of over 24 atoms, and those with Pr, Nd or a noble gas. Eleven electron barriers with those metals, seven of them Cr's, were then 0.77 eV off, or 0.43 without Cr on BN, which was 2.2 eV too low. Three more were stopped unfinished.", "properties": {"electron barrier": {"bar": "missed, with an error in a change of substrate of 0.63 eV, against a bar of 0.40 and 1.31 for predicting no change", "least_change_taken_as_resolved": "0.65 eV"}, "hole barrier": {"bar": "missed, with an error in a change of substrate of 0.80 eV, against a bar of 0.40 and 1.71 for predicting no change", "least_change_taken_as_resolved": "0.8 eV"}}, "failed": {"a barrier's change between two metals on one substrate": "an error of 0.44 eV, against a bar of 0.40 and 0.38 for predicting no change", "work of separation": "an error in a change of 1.04 J/m², against a bar of 0.45 and 0.54 for predicting no change"}}, "known_limit": "Against measurements of liquid metals on crystals with a gap, this method's works of separation did worse than predicting no change. They are those of ideal, clean faces, and can be many times the measured ones, above all on diamond, SiC and nitrides. Our DFT code often warns that a k-mesh, which is shifted off Γ, lacks the crystal's symmetry. For 107 bulk crystals with that warning, the HSE06 gaps were within 0.1 eV of VASP's. Its effect on the slabs is untested.", "warnings": ["Spin–orbit coupling may close or invert GeTe's gap, which these edges don't allow for, so they may be out by a few tenths of an eV.", "Nothing tests how far the two crystals would react in time, or whether this interface could be grown. Other faces, endings or oxygen contents can give very different values."], "caution": "Some of these results are doubtful; see the notes after them.", "substrate": {"formula": "GeTe", "space_group": "Fm-3m", "lattice_lengths_A": [5.945, 5.945, 5.945], "face": "(100)", "cells_in_the_ending": 1, "outer_planes_before_relaxing": "GeTe, GeTe at 3.0 Å", "on_the_relaxed_bare_face": "each element's outermost atom lies at a depth of 0.0 Å for Te and 0.2 Å for Ge", "hse06_gap_eV": 0.28, "r2scan_rvv10_gap_without_spin_orbit_coupling_eV": 0.12, "spin_orbit_coupling_included": true, "bare_ionisation_energy_eV": 4.28, "bare_electron_affinity_eV": 4.0}, "film": {"formula": "RuAl", "space_group": "Pm-3m", "lattice_lengths_A": [2.979, 2.979, 2.979], "face": "(100)", "cells_in_the_ending": 1, "outer_planes_before_relaxing": "Ru, Al at 1.5 Å, Ru at 3.0 Å", "on_the_relaxed_bare_face": "each element's outermost atom lies at a depth of 0.0 Å for Ru and 1.5 Å for Al", "note": "The lattice lengths are the unstrained crystal's, and the bare levels the strained film's.", "bare_work_function_eV": 4.57}, "fit": "2 cells of RuAl(100) on 1 of GeTe(100), with [01-1] along [011], in 17.7 Å² and 32 atoms; the film is strained by −0.2% and −0.2% in the plane and +0.4% along its normal", "values": {"electron_barrier_eV": 0.0, "hole_barrier_eV": 0.28, "work_of_separation_J_per_m2": 3.93, "shortest_distance_across_A": 2.48, "interface_dipole_eV": 0.58}, "standard_errors": {"electron_barrier_eV": 0.2, "hole_barrier_eV": 0.2, "interface_dipole_eV": 0.2}, "definitions": {"electron_barrier_eV": "The substrate's conduction edge less the Fermi level.", "hole_barrier_eV": "The Fermi level less the substrate's valence edge.", "work_of_separation_J_per_m2": "The energy to part the interface into two relaxed slabs, with the film still strained.", "shortest_distance_across_A": "The shortest distance between an atom of the substrate and one of the film.", "interface_dipole_eV": "How far joining raises the film's levels against the substrate's, from where a common vacuum level puts them.", "standard_errors": "Rough allowances for tied endings, a field in a slab, charge in r²SCAN's bands or a semimetal's gap on the k-mesh. They aren't statistical, and leave out the method's own error."}, "search": ["the learned potential PET-MAD, with D3's dispersion, relaxed 32 placings of 2 pairs of endings, and has a work of separation of 4.30 J/m² for this one", "GeTe ends, before relaxing and in one cell of its face, in GeTe, GeTe at 3.0 Å", "RuAl ends, before relaxing and in one cell of its face, in Ru, Al at 1.5 Å, Ru at 3.0 Å"], "other_endings": [], "bonding": "shortest distance across 2.48 Å (Ru–Ge, the film's atom first); contacts within 1.17 times their covalent radii and 0.7 Å of both atoms' shortest: Ru–Ge 22.6 per nm² at 2.48 Å, Ru–Te 22.6 per nm² at 2.61 Å", "structure": {"cell_A": [[4.204, 0.0, 0.0], [0.0, 4.204, 0.0], [0.0, 0.0, 46.08]], "symbols": "Ge Te Ge Te Ge Te Ge Te Ge Te Ge Te Ge Te Ge Te Al Ru Al Ru Al Ru Al Ru Al Ru Al Ru Al Ru Al Ru", "substrate_atoms": 16, "positions_from_the_learned_potential_A": [[2.1, 2.27, 6.82], [0.0, 4.08, 6.65], [4.2, 0.09, 9.48], [2.1, 2.0, 9.6], [2.1, 2.1, 12.62], [0.0, 0.0, 12.62], [0.0, 0.0, 15.6], [2.1, 2.1, 15.6], [2.1, 2.1, 18.57], [0.0, 0.0, 18.57], [0.0, 0.0, 21.54], [2.1, 2.1, 21.54], [1.98, 2.09, 24.36], [0.1, 4.2, 24.62], [0.1, 4.2, 27.88], [2.2, 2.1, 27.47], [0.1, 0.0, 39.43], [0.1, 2.1, 38.16], [0.1, 0.0, 36.61], [0.1, 2.1, 35.15], [0.1, 0.0, 33.67], [0.1, 2.1, 32.18], [0.1, 0.0, 30.77], [0.1, 2.1, 29.15], [2.2, 2.1, 39.43], [2.2, 4.2, 38.16], [2.2, 2.1, 36.61], [2.2, 0.0, 35.15], [2.2, 2.1, 33.67], [2.2, 0.0, 32.18], [2.2, 2.1, 30.77], [2.2, 4.2, 29.15]], "relaxed_positions_A": [[2.1, 2.27, 6.82], [0.0, 4.08, 6.65], [4.2, 0.09, 9.48], [2.1, 2.0, 9.6], [2.1, 2.1, 12.62], [0.0, 0.0, 12.62], [0.0, 0.0, 15.6], [2.1, 2.1, 15.6], [2.1, 2.1, 18.57], [0.0, 0.0, 18.57], [0.0, 0.0, 21.54], [2.1, 2.1, 21.54], [2.1, 2.12, 24.38], [0.01, 4.21, 24.66], [0.01, 4.19, 27.6], [2.11, 2.09, 27.36], [0.01, -0.01, 39.27], [0.01, 2.09, 38.0], [0.01, -0.01, 36.44], [0.01, 2.09, 34.99], [0.01, -0.01, 33.5], [0.01, 2.09, 32.0], [0.01, -0.01, 30.59], [0.0, 2.09, 28.92], [2.11, 2.09, 39.27], [2.11, 4.19, 38.0], [2.11, 2.09, 36.44], [2.11, -0.01, 34.99], [2.11, 2.09, 33.5], [2.11, -0.01, 32.0], [2.11, 2.09, 30.6], [2.11, 4.19, 28.92]], "largest_force_eV_per_A": 0.05}, "notes_on_the_results": {"warnings": ["The Fermi level has reached r²SCAN's own conduction band, whose carriers hold it back, so the barriers are less sure. The edges are read just behind the relaxed atoms."]}, "run_times": ["structure search with the learned potential PET-MAD and D3 (32 atoms): 72 s on 16 vCPUs (Intel Xeon).", "r²SCAN+rVV10 potentials and edges of a bulk crystal in our DFT code (2 atoms): 3 s on 16 vCPUs (AMD EPYC).", "HSE06 band edges of a bulk crystal in our DFT code (2 atoms): 5 s on 16 vCPUs (AMD EPYC).", "r²SCAN+rVV10 relaxation of a slab in our DFT code, 3 runs (16 to 32 atoms): 39 to 221 s each on 16 vCPUs (AMD EPYC).", "r²SCAN+rVV10 single point of a slab in our DFT code, 3 runs (16 to 32 atoms): 14 to 48 s each on 16 vCPUs (AMD EPYC, Intel Xeon)."]}